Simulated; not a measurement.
{"series": "Adsorption of MgCp2 on H-ended Si", "what_changes": "the face", "about": "These values are gathered from the members' own records, and the series may have further members that aren't given here. A pair of members is compared in the methods that have both. The methods disagree on it if two put it in opposite orders, each by more than any stated margin, and it's otherwise too close to tell if one is within that margin. Signs are counted likewise. A percentage is null where the mean size is within the margin. Agreement between methods doesn't show that they're right.", "quantities": [{"quantity": "adsorption energy, in eV", "methods_and_checks": ["Plane-wave PAW DFT, with one adsorbate in a periodic slab's cell. A learned potential proposed the poses, r²SCAN+rVV10 relaxed the best, and the other functionals took its lowest structure, which they relaxed again on metals and left as it was elsewhere, so another form may be lower in them. Each value is for the lowest structure found in which the adsorbate stays whole, counted from the clean slab and the free adsorbate, and is negative for binding. A member that reacted in every start, or in effect in its lowest structure, is missing. Reactions weren't searched for and no barrier was calculated, so a member with no remark on a lower product may be only metastable too. Members can also differ in their cell, as each one's coverage shows, and unlike surfaces in their slab's thickness and in how fully they're ended."], "members": [{"member": "Si(100)-(2×1), with one H on each dimer atom", "note": "0.8 per nm²; no bond to the surface; its class is unchecked against measurements", "r²SCAN+rVV10": -0.48, "rev-vdW-DF2": -0.47, "RPBE-D3": -0.46, "HSE06-D3": -0.62, "ωB97M-V": -0.6}, {"member": "Si(110), with one H on each top Si atom", "note": "0.8 per nm²; no bond to the surface; its class is unchecked against measurements", "r²SCAN+rVV10": -0.4, "rev-vdW-DF2": -0.39, "RPBE-D3": -0.33, "HSE06-D3": -0.45, "ωB97M-V": -0.49}, {"member": "Si(111), with one H on each top Si atom", "note": "0.9 per nm²; no bond to the surface; its class is unchecked against measurements", "r²SCAN+rVV10": -0.35, "rev-vdW-DF2": -0.37, "RPBE-D3": -0.38, "HSE06-D3": -0.49, "ωB97M-V": -0.45}], "agreement": {"margin": 0.05, "all methods": {"on_each_member's_sign": {"agree": 3, "disagree": 0}, "on_each_pair's_order": {"agree": 2, "disagree": 0, "too_close_to_tell": 1}}, "rev-vdW-DF2 against r²SCAN+rVV10": {"on_each_member's_sign": {"agree": 3, "disagree": 0}, "on_each_pair's_order": {"agree": 2, "disagree": 0, "too_close_to_tell": 1}, "mean_difference": 0.0, "mean_absolute_difference_as_percent_of_the_mean_size": 3.3, "mean_absolute_difference_in_changes_between_members_as_percent_of_their_mean_size": 23.1}, "RPBE-D3 against r²SCAN+rVV10": {"on_each_member's_sign": {"agree": 3, "disagree": 0}, "on_each_pair's_order": {"agree": 2, "disagree": 0, "too_close_to_tell": 1}, "mean_difference": 0.02, "mean_absolute_difference_as_percent_of_the_mean_size": 9.8, "mean_absolute_difference_in_changes_between_members_as_percent_of_their_mean_size": 76.9}, "HSE06-D3 against r²SCAN+rVV10": {"on_each_member's_sign": {"agree": 3, "disagree": 0}, "on_each_pair's_order": {"agree": 2, "disagree": 0, "too_close_to_tell": 1}, "mean_difference": -0.11, "mean_absolute_difference_as_percent_of_the_mean_size": 26.8, "mean_absolute_difference_in_changes_between_members_as_percent_of_their_mean_size": 69.2}, "ωB97M-V against r²SCAN+rVV10": {"on_each_member's_sign": {"agree": 3, "disagree": 0}, "on_each_pair's_order": {"agree": 2, "disagree": 0, "too_close_to_tell": 1}, "mean_difference": -0.103, "mean_absolute_difference_as_percent_of_the_mean_size": 25.2, "mean_absolute_difference_in_changes_between_members_as_percent_of_their_mean_size": 23.1}}}]}